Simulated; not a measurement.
{"series": "On the (111) face of a fluorite difluoride, a metal atom takes 1 NH₃", "what_changes": "the compound", "about": "These values are gathered from the members' own records, and the series may have further members that aren't given here. A pair of members is compared in the methods that have both. The methods disagree on it if two put it in opposite orders, each by more than any stated margin, and it's otherwise too close to tell if one is within that margin. Signs are counted likewise. A percentage is null where the mean size is within the margin. Agreement between methods doesn't show that they're right.", "quantities": [{"quantity": "the energy to take up the last ligand, in eV", "methods_and_checks": ["A model of a step in thermal atomic layer etching. Materials and reagents are varied systematically, so this pair needn't be a known or workable etch. Each value is the energy of its equation's right side less the left, so a large positive one is a very unfavourable step. What isn't in square brackets is a gas. Each gas is the one written molecule, though some would condense or form dimers, as those of Al and Ga do strongly. Plane-wave PAW DFT, with no zero-point terms. Learned potentials proposed the structures, r²SCAN+rVV10 converged them, and any other method is a single point on those. RPBE has no dispersion term, so can put a state that dispersion binds, as it does a large adsorbed molecule, far too high. This sort of step hasn't been checked against measurements on surfaces. With two or more ligands on the atom, one search alone can miss a far lower form. "], "members": [{"member": "BaF₂", "note": "[surface] + NH₃ → [Ba with 1 NH₃].", "r²SCAN+rVV10": -0.46, "HSE06-D3(BJ)": -0.49, "rev-vdW-DF2": -0.43, "RPBE": -0.22, "ωB97M-V": -0.46}, {"member": "CaF₂", "note": "[surface] + NH₃ → [Ca with 1 NH₃].", "r²SCAN+rVV10": -0.63, "HSE06-D3(BJ)": -0.63, "rev-vdW-DF2": -0.57, "RPBE": -0.31, "ωB97M-V": -0.61}, {"member": "CdF₂", "note": "[surface] + NH₃ → [Cd with 1 NH₃].", "r²SCAN+rVV10": -1.09, "HSE06-D3(BJ)": -1.06, "rev-vdW-DF2": -1.02, "RPBE": -0.6, "ωB97M-V": -1.02}, {"member": "PbF₂", "note": "[surface] + NH₃ → [Pb with 1 NH₃]. The whole face can rebuild to a lower form. Its own record lists a doubt.", "r²SCAN+rVV10": -0.57, "HSE06-D3(BJ)": -0.58, "rev-vdW-DF2": -0.55, "RPBE": -0.36, "ωB97M-V": -0.53}, {"member": "SrF₂", "note": "[surface] + NH₃ → [Sr with 1 NH₃].", "r²SCAN+rVV10": -0.55, "HSE06-D3(BJ)": -0.56, "rev-vdW-DF2": -0.51, "RPBE": -0.28, "ωB97M-V": -0.54}], "agreement": {"margin": 0.03, "all methods but RPBE": {"on_each_member's_sign": {"agree": 5, "disagree": 0}, "on_each_pair's_order": {"agree": 8, "disagree": 0, "too_close_to_tell": 2}}, "all methods": {"on_each_member's_sign": {"agree": 5, "disagree": 0}, "on_each_pair's_order": {"agree": 7, "disagree": 1, "too_close_to_tell": 2}}, "HSE06-D3(BJ) against r²SCAN+rVV10": {"on_each_member's_sign": {"agree": 5, "disagree": 0}, "on_each_pair's_order": {"agree": 9, "disagree": 0, "too_close_to_tell": 1}, "mean_difference": -0.004, "mean_absolute_difference_as_percent_of_the_mean_size": 2.4, "mean_absolute_difference_in_changes_between_members_as_percent_of_their_mean_size": 9.7}, "rev-vdW-DF2 against r²SCAN+rVV10": {"on_each_member's_sign": {"agree": 5, "disagree": 0}, "on_each_pair's_order": {"agree": 8, "disagree": 0, "too_close_to_tell": 2}, "mean_difference": 0.044, "mean_absolute_difference_as_percent_of_the_mean_size": 6.7, "mean_absolute_difference_in_changes_between_members_as_percent_of_their_mean_size": 9.7}, "ωB97M-V against r²SCAN+rVV10": {"on_each_member's_sign": {"agree": 5, "disagree": 0}, "on_each_pair's_order": {"agree": 9, "disagree": 0, "too_close_to_tell": 1}, "mean_difference": 0.028, "mean_absolute_difference_as_percent_of_the_mean_size": 4.2, "mean_absolute_difference_in_changes_between_members_as_percent_of_their_mean_size": 12.7}, "RPBE against r²SCAN+rVV10": {"on_each_member's_sign": {"agree": 5, "disagree": 0}, "on_each_pair's_order": {"agree": 7, "disagree": 1, "too_close_to_tell": 2}, "mean_difference": 0.306, "mean_absolute_difference_as_percent_of_the_mean_size": 46.4, "mean_absolute_difference_in_changes_between_members_as_percent_of_their_mean_size": 47.8}}}, {"quantity": "the energy for the atom to leave with its ligands, in eV", "methods_and_checks": ["A model of a step in thermal atomic layer etching. Materials and reagents are varied systematically, so this pair needn't be a known or workable etch. Each value is the energy of its equation's right side less the left, so a large positive one is a very unfavourable step. What isn't in square brackets is a gas. Each gas is the one written molecule, though some would condense or form dimers, as those of Al and Ga do strongly. Plane-wave PAW DFT, with no zero-point terms. Learned potentials proposed the structures, r²SCAN+rVV10 converged them, and any other method is a single point on those. RPBE has no dispersion term, so can put a state that dispersion binds, as it does a large adsorbed molecule, far too high. This sort of step hasn't been checked against measurements on surfaces. With two or more ligands on the atom, one search alone can miss a far lower form. "], "members": [{"member": "BaF₂", "note": "[Ba with 1 NH₃] → [vacancy] + BaF₂(NH₃).", "r²SCAN+rVV10": 5.75, "HSE06-D3(BJ)": 5.68, "rev-vdW-DF2": 5.27, "RPBE": 4.01, "ωB97M-V": 5.95}, {"member": "CaF₂", "note": "[Ca with 1 NH₃] → [vacancy] + CaF₂(NH₃).", "r²SCAN+rVV10": 6.22, "HSE06-D3(BJ)": 6.13, "rev-vdW-DF2": 5.59, "RPBE": 4.29, "ωB97M-V": 6.29}, {"member": "CdF₂", "note": "[Cd with 1 NH₃] → [vacancy] + CdF₂(NH₃).", "r²SCAN+rVV10": 5.03, "HSE06-D3(BJ)": 4.5, "rev-vdW-DF2": 4.08, "RPBE": 2.47, "ωB97M-V": 4.93}, {"member": "PbF₂", "note": "[Pb with 1 NH₃] → [vacancy] + PbF₂(NH₃). The whole face can rebuild to a lower form. Its own record lists a doubt.", "r²SCAN+rVV10": 2.42, "HSE06-D3(BJ)": 2.87, "rev-vdW-DF2": 2.99, "RPBE": 2.65, "ωB97M-V": 2.5}, {"member": "SrF₂", "note": "[Sr with 1 NH₃] → [vacancy] + SrF₂(NH₃).", "r²SCAN+rVV10": 6.48, "HSE06-D3(BJ)": 6.37, "rev-vdW-DF2": 5.91, "RPBE": 4.67, "ωB97M-V": 6.56}], "agreement": {"margin": 0.03, "all methods but RPBE": {"on_each_member's_sign": {"agree": 5, "disagree": 0}, "on_each_pair's_order": {"agree": 10, "disagree": 0}}, "all methods": {"on_each_member's_sign": {"agree": 5, "disagree": 0}, "on_each_pair's_order": {"agree": 9, "disagree": 1}}, "HSE06-D3(BJ) against r²SCAN+rVV10": {"on_each_member's_sign": {"agree": 5, "disagree": 0}, "on_each_pair's_order": {"agree": 10, "disagree": 0}, "mean_difference": -0.07, "mean_absolute_difference_as_percent_of_the_mean_size": 4.8, "mean_absolute_difference_in_changes_between_members_as_percent_of_their_mean_size": 21.5}, "rev-vdW-DF2 against r²SCAN+rVV10": {"on_each_member's_sign": {"agree": 5, "disagree": 0}, "on_each_pair's_order": {"agree": 10, "disagree": 0}, "mean_difference": -0.412, "mean_absolute_difference_as_percent_of_the_mean_size": 12.4, "mean_absolute_difference_in_changes_between_members_as_percent_of_their_mean_size": 34.3}, "ωB97M-V against r²SCAN+rVV10": {"on_each_member's_sign": {"agree": 5, "disagree": 0}, "on_each_pair's_order": {"agree": 10, "disagree": 0}, "mean_difference": 0.066, "mean_absolute_difference_as_percent_of_the_mean_size": 2.0, "mean_absolute_difference_in_changes_between_members_as_percent_of_their_mean_size": 6.6}, "RPBE against r²SCAN+rVV10": {"on_each_member's_sign": {"agree": 5, "disagree": 0}, "on_each_pair's_order": {"agree": 9, "disagree": 1}, "mean_difference": -1.56, "mean_absolute_difference_as_percent_of_the_mean_size": 31.9, "mean_absolute_difference_in_changes_between_members_as_percent_of_their_mean_size": 62.0}}}, {"quantity": "the energy of the whole removal from this site, in eV", "methods_and_checks": ["A model of a step in thermal atomic layer etching. Materials and reagents are varied systematically, so this pair needn't be a known or workable etch. Each value is the energy of its equation's right side less the left, so a large positive one is a very unfavourable step. What isn't in square brackets is a gas. Each gas is the one written molecule, though some would condense or form dimers, as those of Al and Ga do strongly. Plane-wave PAW DFT, with no zero-point terms. Learned potentials proposed the structures, r²SCAN+rVV10 converged them, and any other method is a single point on those. RPBE has no dispersion term, so can put a state that dispersion binds, as it does a large adsorbed molecule, far too high. This sort of step hasn't been checked against measurements on surfaces. With two or more ligands on the atom, one search alone can miss a far lower form. "], "members": [{"member": "BaF₂", "note": "[surface] + NH₃ → [vacancy] + BaF₂(NH₃).", "r²SCAN+rVV10": 5.29, "HSE06-D3(BJ)": 5.19, "rev-vdW-DF2": 4.84, "RPBE": 3.8, "ωB97M-V": 5.49}, {"member": "CaF₂", "note": "[surface] + NH₃ → [vacancy] + CaF₂(NH₃).", "r²SCAN+rVV10": 5.59, "HSE06-D3(BJ)": 5.5, "rev-vdW-DF2": 5.02, "RPBE": 3.98, "ωB97M-V": 5.69}, {"member": "CdF₂", "note": "[surface] + NH₃ → [vacancy] + CdF₂(NH₃).", "r²SCAN+rVV10": 3.95, "HSE06-D3(BJ)": 3.44, "rev-vdW-DF2": 3.07, "RPBE": 1.87, "ωB97M-V": 3.92}, {"member": "PbF₂", "note": "[surface] + NH₃ → [vacancy] + PbF₂(NH₃). The whole face can rebuild to a lower form. Its own record lists a doubt.", "r²SCAN+rVV10": 1.85, "HSE06-D3(BJ)": 2.29, "rev-vdW-DF2": 2.44, "RPBE": 2.3, "ωB97M-V": 1.97}, {"member": "SrF₂", "note": "[surface] + NH₃ → [vacancy] + SrF₂(NH₃).", "r²SCAN+rVV10": 5.93, "HSE06-D3(BJ)": 5.81, "rev-vdW-DF2": 5.41, "RPBE": 4.39, "ωB97M-V": 6.02}], "agreement": {"margin": 0.03, "all methods but RPBE": {"on_each_member's_sign": {"agree": 5, "disagree": 0}, "on_each_pair's_order": {"agree": 10, "disagree": 0}}, "all methods": {"on_each_member's_sign": {"agree": 5, "disagree": 0}, "on_each_pair's_order": {"agree": 9, "disagree": 1}}, "HSE06-D3(BJ) against r²SCAN+rVV10": {"on_each_member's_sign": {"agree": 5, "disagree": 0}, "on_each_pair's_order": {"agree": 10, "disagree": 0}, "mean_difference": -0.076, "mean_absolute_difference_as_percent_of_the_mean_size": 5.6, "mean_absolute_difference_in_changes_between_members_as_percent_of_their_mean_size": 19.7}, "rev-vdW-DF2 against r²SCAN+rVV10": {"on_each_member's_sign": {"agree": 5, "disagree": 0}, "on_each_pair's_order": {"agree": 10, "disagree": 0}, "mean_difference": -0.366, "mean_absolute_difference_as_percent_of_the_mean_size": 13.3, "mean_absolute_difference_in_changes_between_members_as_percent_of_their_mean_size": 31.2}, "ωB97M-V against r²SCAN+rVV10": {"on_each_member's_sign": {"agree": 5, "disagree": 0}, "on_each_pair's_order": {"agree": 10, "disagree": 0}, "mean_difference": 0.096, "mean_absolute_difference_as_percent_of_the_mean_size": 2.4, "mean_absolute_difference_in_changes_between_members_as_percent_of_their_mean_size": 5.0}, "RPBE against r²SCAN+rVV10": {"on_each_member's_sign": {"agree": 5, "disagree": 0}, "on_each_pair's_order": {"agree": 9, "disagree": 1}, "mean_difference": -1.25, "mean_absolute_difference_as_percent_of_the_mean_size": 31.7, "mean_absolute_difference_in_changes_between_members_as_percent_of_their_mean_size": 52.9}}}, {"quantity": "the energy of the whole removal from the bulk crystal, in eV", "methods_and_checks": ["A model of a step in thermal atomic layer etching. Materials and reagents are varied systematically, so this pair needn't be a known or workable etch. Each value is the energy of its equation's right side less the left, so a large positive one is a very unfavourable step. What isn't in square brackets is a gas. Each gas is the one written molecule, though some would condense or form dimers, as those of Al and Ga do strongly. Plane-wave PAW DFT, with no zero-point terms. Learned potentials proposed the structures, r²SCAN+rVV10 converged them, and any other method is a single point on those. RPBE has no dispersion term, so can put a state that dispersion binds, as it does a large adsorbed molecule, far too high. This sort of step hasn't been checked against measurements on surfaces. With two or more ligands on the atom, one search alone can miss a far lower form. "], "members": [{"member": "BaF₂", "note": "[Ba's share of the crystal] + NH₃ → BaF₂(NH₃).", "r²SCAN+rVV10": 3.34, "HSE06-D3(BJ)": 3.34, "rev-vdW-DF2": 3.03, "RPBE": 2.29, "ωB97M-V": 3.44}, {"member": "CaF₂", "note": "[Ca's share of the crystal] + NH₃ → CaF₂(NH₃).", "r²SCAN+rVV10": 3.65, "HSE06-D3(BJ)": 3.61, "rev-vdW-DF2": 3.23, "RPBE": 2.43, "ωB97M-V": 3.63}, {"member": "CdF₂", "note": "[Cd's share of the crystal] + NH₃ → CdF₂(NH₃).", "r²SCAN+rVV10": 2.47, "HSE06-D3(BJ)": 2.17, "rev-vdW-DF2": 1.81, "RPBE": 0.96, "ωB97M-V": 2.4}, {"member": "PbF₂", "note": "[Pb's share of the crystal] + NH₃ → PbF₂(NH₃). Its own record lists a doubt.", "r²SCAN+rVV10": 1.59, "HSE06-D3(BJ)": 1.55, "rev-vdW-DF2": 1.41, "RPBE": 0.76, "ωB97M-V": 1.6}, {"member": "SrF₂", "note": "[Sr's share of the crystal] + NH₃ → SrF₂(NH₃).", "r²SCAN+rVV10": 3.77, "HSE06-D3(BJ)": 3.74, "rev-vdW-DF2": 3.39, "RPBE": 2.63, "ωB97M-V": 3.78}], "agreement": {"margin": 0.03, "all methods but RPBE": {"on_each_member's_sign": {"agree": 5, "disagree": 0}, "on_each_pair's_order": {"agree": 10, "disagree": 0}}, "all methods": {"on_each_member's_sign": {"agree": 5, "disagree": 0}, "on_each_pair's_order": {"agree": 10, "disagree": 0}}, "HSE06-D3(BJ) against r²SCAN+rVV10": {"on_each_member's_sign": {"agree": 5, "disagree": 0}, "on_each_pair's_order": {"agree": 10, "disagree": 0}, "mean_difference": -0.082, "mean_absolute_difference_as_percent_of_the_mean_size": 2.8, "mean_absolute_difference_in_changes_between_members_as_percent_of_their_mean_size": 11.0}, "rev-vdW-DF2 against r²SCAN+rVV10": {"on_each_member's_sign": {"agree": 5, "disagree": 0}, "on_each_pair's_order": {"agree": 10, "disagree": 0}, "mean_difference": -0.39, "mean_absolute_difference_as_percent_of_the_mean_size": 13.2, "mean_absolute_difference_in_changes_between_members_as_percent_of_their_mean_size": 19.3}, "ωB97M-V against r²SCAN+rVV10": {"on_each_member's_sign": {"agree": 5, "disagree": 0}, "on_each_pair's_order": {"agree": 10, "disagree": 0}, "mean_difference": 0.006, "mean_absolute_difference_as_percent_of_the_mean_size": 1.4, "mean_absolute_difference_in_changes_between_members_as_percent_of_their_mean_size": 6.7}, "RPBE against r²SCAN+rVV10": {"on_each_member's_sign": {"agree": 5, "disagree": 0}, "on_each_pair's_order": {"agree": 10, "disagree": 0}, "mean_difference": -1.15, "mean_absolute_difference_as_percent_of_the_mean_size": 38.8, "mean_absolute_difference_in_changes_between_members_as_percent_of_their_mean_size": 27.6}}}]}